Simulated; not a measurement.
{"formula": "Na3LiRuO5", "space_group": "P-1", "property": "magnetic ground state among collinear orders", "method": {"name": "r²SCAN", "program": "dft", "known_error": "On insulators without a U in our tests, it told rightly whether a magnet has a net moment or is an antiferromagnet in 124 of 135, missed measured ordered moments by 0.4 μB on average, and gave an order to 9 of 22 that really have none. Its competing phases and elements may have used any of our builds. Put on one zero, their energies agreed within 0.13 meV per atom in nine of ten, but about one magnetic run in fifty ended in another state."}, "notes": ["The moments are spins alone, and a site's is that within a sphere whose radius is about 0.4 of its atom's shortest bond. That holds only a third to three quarters of a 4d or 5d ion's spin.", "A label such as O1 counts that element's sites, in the structure's order."], "caution": "Some of these results are doubtful; see the notes after them.", "structure": {"cell": {"a": 5.607, "b": 6.003, "c": 7.286, "alpha": 76.65, "beta": 72.33, "gamma": 72.9}, "sites": [["Na", "2i", 0.017, 0.2462, 0.497], ["Na", "2i", 0.1768, 0.0537, 0.1083], ["Na", "2i", 0.1994, 0.5497, 0.1049], ["Li", "2i", 0.3918, 0.8601, 0.6628], ["Ru", "2i", 0.3999, 0.341, 0.7026], ["O", "2i", 0.1506, 0.1561, 0.7809], ["O", "2i", 0.151, 0.6186, 0.771], ["O", "2i", 0.3461, 0.9194, 0.395], ["O", "2i", 0.3467, 0.4454, 0.4239], ["O", "2i", 0.4837, 0.2687, 0.9364]], "relaxed_in": "r²SCAN", "starting_structure": "a guess, made by putting other elements into another crystal's structure, and relaxing or resizing it with learned potentials"}, "values": {"magnetic_order": "antiferromagnetic", "kind_of_order_is_decided_in_this_method": true, "net_moment_μB_per_formula_unit": 0.0, "site_moments_μB": {"Ru": [0.96, -0.96], "O1": [0.18, -0.18], "O2": [0.06, -0.06], "O3": [0.07, -0.07], "O4": [0.04, -0.04], "O5": [0.12, -0.12]}, "list_of_orders": [{"order": "the ground state's order (spins opposed in all of the Ru–Ru pairs at 3.19 Å, none at 5.25 Å, none at 5.37 Å and none at 5.44 Å)", "energy_meV_per_magnetic_atom": -15.8}, {"order": "spins opposed in all of the Ru–Ru pairs at 3.19 Å, all at 5.25 Å, none at 5.37 Å and none at 5.44 Å", "energy_meV_per_magnetic_atom": -11.2}, {"order": "spins opposed in all of the Ru–Ru pairs at 3.19 Å, all at 5.25 Å, none at 5.37 Å and all at 5.44 Å", "energy_meV_per_magnetic_atom": -9.9}, {"order": "spins opposed in all of the Ru–Ru pairs at 3.19 Å, none at 5.25 Å, none at 5.37 Å and all at 5.44 Å", "energy_meV_per_magnetic_atom": -6.9}, {"order": "parallel spins", "energy_meV_per_magnetic_atom": 0}]}, "ground_state": {"method": "r²SCAN", "program": "dft", "energy_above_hull_meV_per_atom": 0}, "notes_on_the_results": {"notes": ["By their coarse meshes of k-points, the list's energies can be several meV off.", "Spins are opposed in all of the Ru–Ru pairs at 3.20 Å. The spins form alternating (1 −1 2) layers, 2.5 Å apart.", "This is the lowest state found from 17 collinear starts. The list's distances and energies, per Ru, are from rougher runs with fewer k-points, on the structure relaxed from parallel spins. With the two compared states relaxed and with the full k-points, this state lies 17.9 meV per Ru below parallel spins. The list leaves out further states, from −5.3 up.", "Without a U, the gap in r²SCAN of a compound with moments on an open d shell can be several times too narrow.", "The ground state leaves out spin–orbit coupling, which is strong on Ru, and can change or remove the moments, and with them the order and any gap."]}}